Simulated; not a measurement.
{"material": "Fm-3m ScAs(100) on P4mm BaTiO₃(100)", "family": "metals on semiconductors and insulators", "design": {"substrate": "BaTiO3", "film": "ScAs", "fit": 1}, "method": "One abrupt interface between two stoichiometric slabs in vacuum, at 0 K, with the film strained to the substrate. Indices are on the axes of each space group's standard setting. Each crystal was relaxed beforehand in r²SCAN+rVV10 in VASP. The learned potential PET-MAD ranked its faces and endings, and with D3 chose the arrangement, and but for magnetic metals and some other magnets set the film's thinning and inner displacements and each slab's far face, which DFT holds as they are. r²SCAN+rVV10 in our DFT code (PAW, 480 eV, dipole correction) relaxed up to 6 Å on each side of the interface, and the same atoms of each slab alone, for up to three pairs of endings. The values are those of the pair with the highest work of separation less the cost of its two cuts, which is the potential's less what the bare slabs gain in DFT. Band edges are those of the unstrained bulk crystals in HSE06, plus any spin–orbit shift from r²SCAN in VASP, lined up by the atoms' potentials in each slab's middle, and followed to the interface along any field there.", "check_against_measurements": {"summary": "The barriers were compared with published measurements on 249 pairs, whatever face was measured and with a pair's two barriers related by its measured gap, and were 0.45 eV off for electrons and 0.53 for holes (root mean square), with the largest misses on wide gaps. Their differences between two substrates under one metal beat predicting none, though for electrons only narrowly without the gaps of over 5 eV, but those between two metals on one substrate didn't: they were 0.44 eV off against 0.38, though 70% of those measured at 0.2 eV or more had the right sign. The works were compared with those of 62 pairs, mostly from liquid drops on ceramics or glass and then raised by 28% (the median by which the solid metals' calculated surface energies exceed their liquids' measured surface tensions), and were 0.76 J/m² too high on average, most of all on nitrides, SiC and diamond, and their differences were worse than predicting none (1.04 against 0.54 J/m²). The dipole is unchecked. Where two metals' barriers were calculated to differ by 0.65 eV or more, the measured difference was typically a third of that, so a ranking of metals is the calculation's, and may not hold in real contacts. The 25 electron barriers that were calculated at 0.6 eV or less, with 1.5 eV or more for holes, were 0.5 eV too low on average. About a fifth of the library was added after this comparison: most of its magnets, ordered alloys and semimetals, every crystal of over 24 atoms, and those with Pr, Nd or a noble gas. Eleven electron barriers with those metals, seven of them Cr's, were then 0.77 eV off, or 0.43 without Cr on BN, which was 2.2 eV too low. Three more were stopped unfinished.", "properties": {"electron barrier": {"bar": "missed, with an error in a change of substrate of 0.63 eV, against a bar of 0.40 and 1.31 for predicting no change", "least_change_taken_as_resolved": "0.65 eV"}, "hole barrier": {"bar": "missed, with an error in a change of substrate of 0.80 eV, against a bar of 0.40 and 1.71 for predicting no change", "least_change_taken_as_resolved": "0.8 eV"}}, "failed": {"a barrier's change between two metals on one substrate": "an error of 0.44 eV, against a bar of 0.40 and 0.38 for predicting no change", "work of separation": "an error in a change of 1.04 J/m², against a bar of 0.45 and 0.54 for predicting no change"}}, "known_limit": "Against measurements of liquid metals on crystals with a gap, this method's works of separation did worse than predicting no change. They are those of ideal, clean faces, and can be many times the measured ones, above all on diamond, SiC and nitrides.", "warnings": ["Nothing tests how far the two crystals would react in time, or whether this interface could be grown. Other faces, endings or oxygen contents can give very different values."], "caution": "Some of these results are doubtful; see the notes after them.", "substrate": {"formula": "BaTiO3", "space_group": "P4mm", "lattice_lengths_A": [3.976, 3.976, 4.038], "face": "(100)", "cells_in_the_ending": 1, "outer_planes_before_relaxing": "TiO₂, BaO at 2.0 Å", "on_the_relaxed_bare_face": "each element's outermost atom lies at a depth of 0.0 Å for O, 0.1 Å for Ti and 1.9 Å for Ba", "hse06_gap_eV": 3.28, "r2scan_rvv10_gap_without_spin_orbit_coupling_eV": 2.21, "spin_orbit_coupling_included": true, "bare_ionisation_energy_eV": 7.44, "bare_electron_affinity_eV": 4.16}, "film": {"formula": "ScAs", "space_group": "Fm-3m", "lattice_lengths_A": [5.47, 5.47, 5.47], "face": "(100)", "cells_in_the_ending": 1, "outer_planes_before_relaxing": "ScAs, ScAs at 2.7 Å", "on_the_relaxed_bare_face": "each element's outermost atom lies at a depth of 0.0 Å for As and 0.2 Å for Sc", "note": "The lattice lengths are the unstrained crystal's, and the bare levels the strained film's.", "bare_work_function_eV": 4.31}, "fit": "1 cell of ScAs(100) on 1 of BaTiO₃(100), with [01-1] along [010], in 16.1 Å² and 35 atoms; the film is strained by +4.4% and +2.8% in the plane and −1.3% along its normal", "values": {"electron_barrier_eV": 0.22, "hole_barrier_eV": 3.07, "work_of_separation_J_per_m2": 1.32, "shortest_distance_across_A": 2.34, "interface_dipole_eV": -0.06}, "standard_errors": {"electron_barrier_eV": 0.2, "hole_barrier_eV": 0.2, "interface_dipole_eV": 0.2}, "definitions": {"electron_barrier_eV": "The substrate's conduction edge less the Fermi level.", "hole_barrier_eV": "The Fermi level less the substrate's valence edge.", "work_of_separation_J_per_m2": "The energy to part the interface into two relaxed slabs, with the film still strained.", "shortest_distance_across_A": "The shortest distance between an atom of the substrate and one of the film.", "interface_dipole_eV": "How far joining raises the film's levels against the substrate's, from where a common vacuum level puts them.", "standard_errors": "Rough allowances for tied endings, a field in a slab, charge in r²SCAN's bands or a semimetal's gap on the k-mesh. They aren't statistical, and leave out the method's own error."}, "search": ["the learned potential PET-MAD, with D3's dispersion, relaxed 32 placings of 2 pairs of endings, and has a work of separation of 1.65 J/m² for this one", "BaTiO₃ ends, before relaxing and in one cell of its face, in TiO₂, BaO at 2.0 Å", "ScAs ends, before relaxing and in one cell of its face, in ScAs, ScAs at 2.7 Å"], "other_endings": ["in the same DFT with BaTiO₃ ending in BaO, TiO₂ at 2.0 Å, which ranks 0.42 J/m² behind: electron barrier 0.13 eV, hole barrier 3.15 eV, dipole +3.63 eV and work of separation 0.89 J/m², with a bare ionisation energy of 3.83 eV for BaTiO₃ and Sc–O nearest across (its joined cell's furthest atom, of Sc, moved 0.31 Å; less sure, for charge in r²SCAN's own bands)"], "bonding": "shortest distance across 2.34 Å (Sc–O, the film's atom first); contacts within 1.17 times their covalent radii and 0.7 Å of both atoms' shortest: Sc–O 12.5 per nm² at 2.34–2.56 Å, As–Ti 6.2 per nm² at 2.51 Å", "structure": {"cell_A": [[3.976, 0.0, 0.0], [0.0, 4.038, 0.0], [0.0, 0.0, 44.8]], "symbols": "Ba O Ti O O Ba O Ti O O Ba O Ti O O Ba O Ti O O Ba O Ti O O Sc As Sc As Sc As Sc As Sc As", "substrate_atoms": 25, "positions_from_the_learned_potential_A": [[0.01, 0.02, 6.95], [1.98, 1.97, 6.9], [2.0, 2.07, 8.79], [1.99, 3.97, 8.8], [3.97, 1.98, 8.81], [0.0, 0.01, 10.85], [1.99, 1.97, 10.84], [1.99, 2.09, 12.81], [1.99, 3.95, 12.81], [0.0, 1.97, 12.81], [0.0, 0.01, 14.8], [1.99, 1.97, 14.8], [1.99, 2.09, 16.79], [1.99, 3.95, 16.79], [0.0, 1.97, 16.79], [0.0, 0.01, 18.78], [1.99, 1.97, 18.78], [1.94, 2.08, 20.73], [2.0, 3.95, 20.77], [0.04, 1.97, 20.78], [3.96, 0.01, 22.72], [2.01, 1.98, 22.77], [1.97, 2.09, 24.74], [1.92, 3.95, 24.79], [0.02, 1.79, 24.85], [0.11, 0.14, 37.73], [2.1, 2.15, 37.9], [2.1, 2.15, 35.15], [0.11, 0.13, 35.12], [0.11, 0.13, 32.44], [2.1, 2.15, 32.44], [2.08, 2.12, 29.81], [0.11, 0.13, 29.69], [0.16, 0.31, 26.62], [2.1, 2.18, 27.24]], "relaxed_positions_A": [[0.01, 0.02, 6.95], [1.98, 1.97, 6.9], [2.0, 2.07, 8.79], [1.99, 3.97, 8.8], [3.97, 1.98, 8.81], [0.0, 0.01, 10.85], [1.99, 1.97, 10.84], [1.99, 2.09, 12.81], [1.99, 3.95, 12.81], [0.0, 1.97, 12.81], [0.0, 0.01, 14.8], [1.99, 1.97, 14.8], [1.99, 2.09, 16.79], [1.99, 3.95, 16.79], [0.0, 1.97, 16.79], [0.0, 0.01, 18.78], [1.99, 1.97, 18.78], [1.95, 2.09, 20.76], [1.99, 3.95, 20.77], [0.02, 1.97, 20.77], [3.95, 0.01, 22.74], [2.01, 1.98, 22.75], [1.95, 2.08, 24.74], [1.88, 3.94, 24.78], [0.01, 1.77, 24.83], [0.13, 0.15, 37.78], [2.13, 2.16, 37.95], [2.13, 2.16, 35.21], [0.14, 0.14, 35.18], [0.14, 0.14, 32.49], [2.13, 2.16, 32.49], [2.12, 2.14, 29.85], [0.14, 0.14, 29.71], [0.2, 0.32, 26.66], [2.13, 2.17, 27.25]], "largest_force_eV_per_A": 0.018}, "notes_on_the_results": {"warnings": ["The Fermi level has reached r²SCAN's own conduction band, whose carriers hold it back, so the barriers are less sure. The edges are read just behind the relaxed atoms.", "ScAs has few states at its Fermi level, which its faces, strain or doping can therefore move, and it's calculated without spin–orbit coupling."]}, "run_times": ["structure search with the learned potential PET-MAD and D3 (35 atoms): 96 s on 16 vCPUs (AMD EPYC).", "r²SCAN+rVV10 potentials and edges of a bulk crystal in our DFT code (5 atoms): 7 s on 16 vCPUs (Intel Xeon).", "HSE06 band edges of a bulk crystal in our DFT code (5 atoms): 14 s on 16 vCPUs (Intel Xeon).", "r²SCAN+rVV10 relaxation of a slab in our DFT code, 5 runs (10 to 35 atoms): 18 to 51 s each on 16 vCPUs (AMD EPYC, Intel Xeon).", "r²SCAN+rVV10 single point of a slab in our DFT code, 5 runs (10 to 35 atoms): 27 to 152 s each on 16 vCPUs (AMD EPYC, Intel Xeon)."]}